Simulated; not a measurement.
{"property": "local vibrational modes of a defect", "host": "silicon", "formula": "Si", "defect": "Sn on a site of Si paired with an interstitial N", "symbol": "Sn_Si–N_i", "charge": "0", "space_group_of_the_host": "Fd-3m", "series": ["Local modes of an interstitial N paired with another defect, in silicon", "Local modes of Sn_Si–N_i in silicon, by charge", "Local modes of Sn_Si–N_i(0) across hosts"], "method": "Every value is calculated by DFT, and not measured, in the plane-wave PAW program VASP 6.6.1, and is in the meta-GGA r²SCAN unless it's under another method's name. The cell has 216 sites, on the lattice of r²SCAN in our DFT code, with one mean-value k-point, a cutoff of 500 eV and the PAW files N_GW_new, Si and Sn_d. Each run began with a rough one in PBEsol. The form and spin that it starts from were the lowest at this charge in HSE06, in a search of many sites, shapes and spins in our DFT code, on an earlier build, in which this charge is stable for some Fermi levels. That leaves out states whose carrier spreads into the host's bands. Such a search misses a lower form in about 4% of cases. r²SCAN relaxed that start, and moved the light atom (N#1) by ±0.02 Å along three axes. The other force constants began as the perfect supercell's in r²SCAN, with guessed springs for new bonds. Those that a local mode needs were then calculated, by further moves along it, until at least 95% of it lay along calculated moves. That analysis is by our own code. To compare methods, r²SCAN, the screened hybrid HSE06 and the GGAs PBEsol and RPBE were each set to relax the defect in a cell of 64 sites with one k-point, and to move it there along the highest of those modes, up to three (only the highest of a degenerate set), allowing for a small change in their shape. All keep that one lattice. Each method's own would change its values. There is no dispersion term, spin–orbit coupling, temperature or zero-point expansion of the lattice.", "lab_check": "For modes of heavier atoms, r²SCAN passed a check against 45 measured lines in semiconductors, with none in an oxide. It found no mode for one. Its harmonic values of the rest were 2.0% off on average and 9% at worst, and its changes between defects in one host were 8% off, with the right sign in 269 of the 270 that were over 3%. HSE06 was about 2% off, and PBEsol and RPBE 3 to 4% too low. Over both H and heavier atoms, 45 isotope shifts were 4.6% off. Most of the measured lines were read in abstracts, reviews and tables, and no mode in a gap of the host's bands was among them.", "known_error": "In four defects in silicon, a 2×2×2 k-mesh changed the local modes in this cell by at most 1.3%. But it changed the two of H beside Pt by 6% and 25%, and H beside Ag didn't converge on it, so a defect with a deep level and a soft bond can be much further off. Harder PAW files at 950 eV changed 115 defects' modes by 0.5% on average and 7% at most. Moving every atom changed three defects' by at most 0.2%. A mode near a band's edge can count as local in one cell and not in another, and one can be missed if it's weakly localised, above all in a gap, or if it lies mostly on a displaced neighbour. Under 1,000 cm⁻¹ HSE06's values, which come from its forces, are now and then rough. ", "definitions": "A local mode here lies outside the perfect crystal's phonon bands (over 1% above their top, or in a gap and 2.5% clear of them), and has at least 30% of its kinetic energy on the light atoms and their neighbours. The defect's other atoms may have modes of their own, which are given apart, and only where they were calculated and lie over 2% above the bands. The point group is that of the atoms within about 3 Å of the defect, to 0.05 Å. Modes that it makes degenerate are given as one, at their mean, since the cell's shape and its k-points can split them, and can lower the point group too. Wavenumbers are harmonic unless they're called anharmonic, and are for each element's commonest isotope. Whether a mode shows in infrared absorption or Raman scattering isn't calculated. A light atom's force constants and own wavenumbers are with every other atom held, along its three principal axes, and aren't lines of a spectrum. Its quartiles are those of the wavenumbers among which its kinetic energy along that axis is shared once all atoms move. Inside the host's bands these are rough, since they rest mostly on the perfect crystal's force constants, and are no sharp lines. A small v is a vacancy.", "structure_in_r²SCAN": {"shape": "One N lies between the sites, with 3 Si at 1.73 to 1.76 Å. One Sn lies 0.33 Å from a 4-fold site of Si, with 5 Si at 2.55 to 3.23 Å. Those two atoms are 3.76 Å apart.", "point_group": "Cs", "atoms_Å": {"N#1": "0.000 0.000 0.000", "Si#2": "-0.305 0.318 1.673", "Si#3": "1.186 -1.183 -0.526", "Si#4": "-1.143 1.147 -0.680", "Sn#5": "-2.554 2.551 1.038"}, "largest_force_left_eV/Å": 0.007}, "electrons_in_r²SCAN": {"net_spin_μB": 1, "moments_in_the_atoms'_spheres_μB": {"Si#2": 0.16}, "least_gap_within_one_spin_at_the_k_point_eV": 0.56, "energies_of_other_net_spins_above_it_unrelaxed_with_64_sites_and_one_k_point_eV": {"3 μB": 1.25}}, "top_of_the_host's_phonon_bands_in_r²SCAN": "519 cm⁻¹, from the force constants of a perfect cell of 216 sites.", "local_modes": [{"r²SCAN_wavenumber_cm⁻¹": 913, "degeneracy": 1, "lies": "76% above the host's phonon bands", "shares_of_its_kinetic_energy": {"N#1": 0.79, "Si#2": 0.09, "Si#3": 0.07, "Si#4": 0.05}, "moves_for_a_longest_of_1": {"N#1": "-0.63 0.63 0.46", "Si#2": "0.04 -0.04 -0.23", "Si#3": "0.14 -0.14 -0.07", "Si#4": "0.12 -0.12 0.07"}, "changes_of_bonds_with_those_moves": {"N#1–Si#2": -0.91, "N#1–Si#3": 1.2, "N#1–Si#4": -0.83}, "direction_of_N#1's_move": "8° from a ⟨111⟩ direction", "isotopes_in_r²SCAN": [{"change": "¹⁵N in place of ¹⁴N at N#1", "wavenumber_cm⁻¹": 889, "shift_cm⁻¹": -24.1}], "by_method_with_64_sites_and_one_k_point_cm⁻¹": {"r²SCAN": 928, "HSE06": 937, "PBEsol": 915, "RPBE": 907}, "methods'_range_as_%_of_their_mean": 3.3}, {"r²SCAN_wavenumber_cm⁻¹": 789, "degeneracy": 1, "lies": "52% above the host's phonon bands", "shares_of_its_kinetic_energy": {"N#1": 0.73, "Si#2": 0.17, "Si#4": 0.08}, "moves_for_a_longest_of_1": {"N#1": "-0.35 0.34 -0.87", "Si#2": "-0.04 0.04 0.33", "Si#3": "0.07 -0.07 0.00", "Si#4": "0.15 -0.15 0.12"}, "changes_of_bonds_with_those_moves": {"N#1–Si#2": 1.06, "N#1–Si#3": 0.3, "N#1–Si#4": -1.02}, "direction_of_N#1's_move": "26° from a ⟨111⟩ direction", "isotopes_in_r²SCAN": [{"change": "¹⁵N in place of ¹⁴N at N#1", "wavenumber_cm⁻¹": 770, "shift_cm⁻¹": -19.3}, {"change": "³⁰Si in place of ²⁸Si at Si#2", "wavenumber_cm⁻¹": 785, "shift_cm⁻¹": -4.4}], "by_method_with_64_sites_and_one_k_point_cm⁻¹": {"r²SCAN": 780, "HSE06": 794, "PBEsol": 761, "RPBE": 753}, "methods'_range_as_%_of_their_mean": 5.3}, {"r²SCAN_wavenumber_cm⁻¹": 539, "degeneracy": 1, "lies": "4% above the host's phonon bands", "motion": "It's mostly a motion of other atoms, with under a tenth of its kinetic energy on N#1.", "shares_of_its_kinetic_energy": {"Si#3": 0.37, "Si#4": 0.26, "Si#2": 0.15}, "moves_for_a_longest_of_1": {"N#1": "-0.06 0.03 0.28", "Si#2": "-0.01 0.11 0.62", "Si#3": "0.64 -0.64 -0.41", "Si#4": "-0.51 0.48 -0.47"}, "changes_of_bonds_with_those_moves": {"N#1–Si#2": 0.33, "N#1–Si#3": 1.14, "N#1–Si#4": 0.88}, "by_method_with_64_sites_and_one_k_point_cm⁻¹": {"r²SCAN": 544, "HSE06": 551, "PBEsol": 534, "RPBE": 534}, "methods'_range_as_%_of_their_mean": 3.3}], "light_atoms_in_r²SCAN": [{"atom": "N#1", "neighbours_Å": {"Si#2": 1.729, "Si#3": 1.756, "Si#4": 1.756}, "principal_axes": [{"axis": "-0.64 0.64 0.42", "force_constant_eV/Å²": 34.5, "own_wavenumber_cm⁻¹": 818, "quartiles_cm⁻¹": [910, 910, 910]}, {"axis": "-0.29 0.30 -0.91", "force_constant_eV/Å²": 24.5, "own_wavenumber_cm⁻¹": 689, "quartiles_cm⁻¹": [440, 790, 790]}, {"axis": "0.71 0.71 0.00", "force_constant_eV/Å²": 3.82, "own_wavenumber_cm⁻¹": 272, "quartiles_cm⁻¹": [220, 270, 310]}]}], "bonds_by_method_with_64_sites_and_one_k_point_Å": {"mean from N#1 to Si#2, Si#3 and Si#4": {"r²SCAN": 1.743, "HSE06": 1.741, "PBEsol": 1.75, "RPBE": 1.755}}, "host_crystal": {"primitive_cell_Å": ["0.0000 2.7221 -2.7221", "-2.7221 -2.7221 0.0000", "0.0000 2.7221 2.7221"], "supercell_matrices": {"216 sites": [[-3, -6, -3], [-3, 0, 3], [-3, 0, -3]], "64 sites": [[-2, -4, -2], [-2, 0, 2], [-2, 0, -2]]}}, "run_times": ["r²SCAN relaxation, force constants and local modes, in VASP, in the main cell (217 atoms): 11,657 s on 32 vCPUs (AMD EPYC).", "r²SCAN relaxation and displacements, in VASP, in the small cell (65 atoms): 758 s on 16 vCPUs (AMD EPYC).", "HSE06 relaxation and displacements, in VASP, in the small cell (65 atoms): 1,051 s on 32 vCPUs (AMD EPYC).", "PBEsol relaxation and displacements, in VASP, in the small cell (65 atoms): 509 s on 16 vCPUs (Intel Xeon).", "RPBE relaxation and displacements, in VASP, in the small cell (65 atoms): 876 s on 16 vCPUs (AMD EPYC).", "r²SCAN single point at another spin, in VASP, in the small cell (65 atoms): 80 s on 16 vCPUs (AMD EPYC)."]}